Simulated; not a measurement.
{"series": "Wet etching by OH⁻ with N(CH₃)₄⁺, with 3 further water molecules: Si–GeH₃, with OH or GeH₃ on the centre", "what_changes": "the number of GeH₃ groups on the centre", "about": "These values are gathered from the members' own records, and the series may have further members that aren't given here. A pair of members is compared in the methods that have both. The methods disagree on it if two put it in opposite orders, each by more than any stated margin, and it's otherwise too close to tell if one is within that margin. Signs are counted likewise. A percentage is null where the mean size is within the margin. Agreement between methods doesn't show that they're right.", "quantities": [{"quantity": "the free-energy barrier at 25 °C, in kJ/mol, as the largest rise from the separate reactants, their complex or an intermediate", "methods_and_checks": ["Each cluster is a free molecule, whose name gives the bond that breaks after a dash, or as atoms 1 and 2 of its SMILES, and one step's rate isn't a film's etch rate. The functionals' values are def2-TZVPD single points by PySCF 2.15.1, in SMD water unless another continuum is named, on B3LYP-D4's structures, which a learned potential proposed, and with B3LYP-D4's vibrations. Any CCSD(T) is Psi4 1.11's DLPNO, with MP2's correction to the basis limit and ωB97M-V's solvation. The separate reactants are the cluster alone, and the etchant with its waters, each at 1 mol/L but for water, which is pure. Every method's barrier is along the path whose top is the lowest found by ωB97M-V, though it may start from a minimum beside that path, and every method's highest free energy is on that same path, which needn't be the lowest by the other methods. These calculations missed their check against measurements. ωB97M-V's barriers are 13 kJ/mol (17%) off on average for molecules in water, and order 49 of 53 clearly different pairs rightly, but its differences are about as far off as the measured ones are large. Against films' etch rates it's 27 kJ/mol (30%) off for Si, Ge and their compounds, and 44 (54%) too low for metals' oxides. It orders only 24 of 35 clear pairs of films rightly, and wrongly makes nitride faster than silica in dilute HF, and Ge slower than Si in H₂O₂.", "Water's own path also runs in such a bath, so a barrier above water's doesn't mean that this etchant slows the step.", "The etchant's parts start together, and the cost of bringing them together from a dilute bath is left out."], "members": [{"member": "Si(OH)₃–GeH₃", "note": "Associative. Its zero leaves out the coming together of C₄H₁₂N⁺ and OH⁻ from a dilute bath, whose free energy is +6 kJ/mol by ωB97M-V at 1 mol/L, from three waters round each.", "ωB97M-V": 56.0, "PBE0-D3(BJ)": 62.4, "r²SCAN-D4": 60.0, "LC-ωPBE-D3(BJ)": 57.6, "ωB97M-V in C-PCM": 63.1}, {"member": "Si(GeH₃)(OH)₂–GeH₃", "note": "Associative. Its zero leaves out the coming together of C₄H₁₂N⁺ and OH⁻ from a dilute bath, whose free energy is +6 kJ/mol by ωB97M-V at 1 mol/L, from three waters round each.", "ωB97M-V": 50.4, "PBE0-D3(BJ)": 57.3, "r²SCAN-D4": 52.5, "LC-ωPBE-D3(BJ)": 54.4, "ωB97M-V in C-PCM": 53.4}, {"member": "Si(GeH₃)₂(OH)–GeH₃", "note": "Associative. Its zero leaves out the coming together of C₄H₁₂N⁺ and OH⁻ from a dilute bath, whose free energy is +6 kJ/mol by ωB97M-V at 1 mol/L, from three waters round each. Its record lists a doubt.", "ωB97M-V": 56.0, "PBE0-D3(BJ)": 61.9, "r²SCAN-D4": 56.5, "LC-ωPBE-D3(BJ)": 60.9, "ωB97M-V in C-PCM": 44.5}, {"member": "Si(GeH₃)₃–GeH₃", "note": "Associative. Its zero leaves out the coming together of C₄H₁₂N⁺ and OH⁻ from a dilute bath, whose free energy is +6 kJ/mol by ωB97M-V at 1 mol/L, from three waters round each.", "ωB97M-V": 44.1, "PBE0-D3(BJ)": 57.1, "r²SCAN-D4": 59.9, "LC-ωPBE-D3(BJ)": 63.4, "ωB97M-V in C-PCM": 45.1}], "agreement": {"margin": 4.0, "all methods": {"on_each_member's_sign": {"agree": 4, "disagree": 0}, "on_each_pair's_order": {"agree": 0, "disagree": 3, "too_close_to_tell": 3}}, "PBE0-D3(BJ) against ωB97M-V": {"on_each_member's_sign": {"agree": 4, "disagree": 0}, "on_each_pair's_order": {"agree": 4, "disagree": 0, "too_close_to_tell": 2}, "mean_difference": 8.05, "mean_absolute_difference_as_percent_of_the_mean_size": 15.6, "mean_absolute_difference_in_changes_between_members_as_percent_of_their_mean_size": 52.8}, "r²SCAN-D4 against ωB97M-V": {"on_each_member's_sign": {"agree": 4, "disagree": 0}, "on_each_pair's_order": {"agree": 1, "disagree": 1, "too_close_to_tell": 4}, "mean_difference": 5.6, "mean_absolute_difference_as_percent_of_the_mean_size": 10.8, "mean_absolute_difference_in_changes_between_members_as_percent_of_their_mean_size": 115.7}, "LC-ωPBE-D3(BJ) against ωB97M-V": {"on_each_member's_sign": {"agree": 4, "disagree": 0}, "on_each_pair's_order": {"agree": 1, "disagree": 2, "too_close_to_tell": 3}, "mean_difference": 7.45, "mean_absolute_difference_as_percent_of_the_mean_size": 14.4, "mean_absolute_difference_in_changes_between_members_as_percent_of_their_mean_size": 130.8}, "ωB97M-V in C-PCM against ωB97M-V": {"on_each_member's_sign": {"agree": 4, "disagree": 0}, "on_each_pair's_order": {"agree": 3, "disagree": 1, "too_close_to_tell": 2}, "mean_difference": -0.1, "mean_absolute_difference_as_percent_of_the_mean_size": 10.9, "mean_absolute_difference_in_changes_between_members_as_percent_of_their_mean_size": 140.0}}}, {"quantity": "the path's highest free energy above the separate reactants at 25 °C, in kJ/mol", "methods_and_checks": ["Each cluster is a free molecule, whose name gives the bond that breaks after a dash, or as atoms 1 and 2 of its SMILES, and one step's rate isn't a film's etch rate. The functionals' values are def2-TZVPD single points by PySCF 2.15.1, in SMD water unless another continuum is named, on B3LYP-D4's structures, which a learned potential proposed, and with B3LYP-D4's vibrations. Any CCSD(T) is Psi4 1.11's DLPNO, with MP2's correction to the basis limit and ωB97M-V's solvation. The separate reactants are the cluster alone, and the etchant with its waters, each at 1 mol/L but for water, which is pure. Every method's barrier is along the path whose top is the lowest found by ωB97M-V, though it may start from a minimum beside that path, and every method's highest free energy is on that same path, which needn't be the lowest by the other methods. These calculations missed their check against measurements. ωB97M-V's barriers are 13 kJ/mol (17%) off on average for molecules in water, and order 49 of 53 clearly different pairs rightly, but its differences are about as far off as the measured ones are large. Against films' etch rates it's 27 kJ/mol (30%) off for Si, Ge and their compounds, and 44 (54%) too low for metals' oxides. It orders only 24 of 35 clear pairs of films rightly, and wrongly makes nitride faster than silica in dilute HF, and Ge slower than Si in H₂O₂.", "Water's own path also runs in such a bath, so a barrier above water's doesn't mean that this etchant slows the step.", "The etchant's parts start together, and the cost of bringing them together from a dilute bath is left out."], "members": [{"member": "Si(OH)₃–GeH₃", "ωB97M-V": 32.4, "PBE0-D3(BJ)": 36.3, "r²SCAN-D4": 30.3, "LC-ωPBE-D3(BJ)": 38.7, "ωB97M-V in C-PCM": 25.6}, {"member": "Si(GeH₃)(OH)₂–GeH₃", "ωB97M-V": 29.2, "PBE0-D3(BJ)": 33.2, "r²SCAN-D4": 26.0, "LC-ωPBE-D3(BJ)": 37.4, "ωB97M-V in C-PCM": 16.8}, {"member": "Si(GeH₃)₂(OH)–GeH₃", "ωB97M-V": 33.9, "PBE0-D3(BJ)": 38.7, "r²SCAN-D4": 32.7, "LC-ωPBE-D3(BJ)": 41.3, "ωB97M-V in C-PCM": 20.0}, {"member": "Si(GeH₃)₃–GeH₃", "ωB97M-V": 44.1, "PBE0-D3(BJ)": 57.1, "r²SCAN-D4": 59.9, "LC-ωPBE-D3(BJ)": 63.4, "ωB97M-V in C-PCM": 45.1}], "agreement": {"margin": 4.0, "all methods": {"on_each_member's_sign": {"agree": 4, "disagree": 0}, "on_each_pair's_order": {"agree": 3, "disagree": 0, "too_close_to_tell": 3}}, "PBE0-D3(BJ) against ωB97M-V": {"on_each_member's_sign": {"agree": 4, "disagree": 0}, "on_each_pair's_order": {"agree": 4, "disagree": 0, "too_close_to_tell": 2}, "mean_difference": 6.43, "mean_absolute_difference_as_percent_of_the_mean_size": 18.4, "mean_absolute_difference_in_changes_between_members_as_percent_of_their_mean_size": 60.8}, "r²SCAN-D4 against ωB97M-V": {"on_each_member's_sign": {"agree": 4, "disagree": 0}, "on_each_pair's_order": {"agree": 4, "disagree": 0, "too_close_to_tell": 2}, "mean_difference": 2.33, "mean_absolute_difference_as_percent_of_the_mean_size": 16.0, "mean_absolute_difference_in_changes_between_members_as_percent_of_their_mean_size": 125.3}, "LC-ωPBE-D3(BJ) against ωB97M-V": {"on_each_member's_sign": {"agree": 4, "disagree": 0}, "on_each_pair's_order": {"agree": 3, "disagree": 0, "too_close_to_tell": 3}, "mean_difference": 10.3, "mean_absolute_difference_as_percent_of_the_mean_size": 29.5, "mean_absolute_difference_in_changes_between_members_as_percent_of_their_mean_size": 86.1}, "ωB97M-V in C-PCM against ωB97M-V": {"on_each_member's_sign": {"agree": 4, "disagree": 0}, "on_each_pair's_order": {"agree": 3, "disagree": 0, "too_close_to_tell": 3}, "mean_difference": -8.02, "mean_absolute_difference_as_percent_of_the_mean_size": 24.4, "mean_absolute_difference_in_changes_between_members_as_percent_of_their_mean_size": 108.9}}}]}